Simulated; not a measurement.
{"formula": "MnMo2S4", "space_group": "C2/m", "property": "lattice thermal conductivity", "of": {"temperature_K": 300}, "method": {"name": "harmonic phonons by finite displacements in r²SCAN", "program": "Our DFT code for the forces and phonopy 4.13 for the interpolation, with our own scripts for the force constants and sums", "known_error": "In our tests of r²SCAN, 11 of 136 crystals with a measured structure had an imaginary mode, and in 7 crystals whose lowest mode was at 20i to 73i cm⁻¹, VASP's lay within 9 cm⁻¹ of it."}, "notes": ["The modes are counted in a larger cell than the crystal's primitive one, and each wave holds several of the crystal's own. So Γ, the zone's boundary and a wave that doubles the cell are here the larger cell's, and no frequency counts as the crystal's value at one of those.", "Wavevectors q are in the reciprocal axes of the conventional cell.", "The remaining notes are on the crystal's structure and ground state.", "r²SCAN can choose the wrong magnetic order, or give one to a crystal that really has none."], "caution": "The crystal's structure or ground state is in some doubt; see the notes after the results.", "values": {"conductivity_W_per_m_K": null}, "structure": {"cell": {"a": 13.276, "b": 3.305, "c": 5.936, "beta": 113.15}, "sites": [["Mn", "2a", 0, 0, 0], ["Mo", "4i", 0.2565, 0, 0.3135], ["S", "4i", 0.1127, 0, 0.4541], ["S", "4i", 0.3574, 0, 0.0163]], "relaxed_in": "r²SCAN", "starting_structure": "a guess, made by putting other elements into another crystal's structure, and relaxing or resizing it with learned potentials"}, "ground_state": {"method": "r²SCAN", "program": "our DFT code", "energy_above_hull_meV_per_atom": 40, "magnetic_order": "antiferromagnetic"}, "notes_on_the_results": {"notes": ["No conductivity was calculated, since the Boltzmann equation needs every phonon to be real.", "There are imaginary modes at 4 of the 8 wavevectors that were calculated. The lowest calculated mode is 144i cm⁻¹ at q = (1/2, 1/2, 0). It has 85% of its kinetic energy on Mo and 13% on S, and moves the atoms mostly along b. Mo moves furthest. So the crystal would distort at 0 K, unless zero-point motion prevents it. Heat can make such a structure stable, which harmonic phonons can't show.", "The remaining notes are on the crystal's structure and ground state.", "In its magnetic order, a distortion strains the crystal by up to 0.3% and shifts atoms by up to 0.01 Å, which is averaged out in the structure that is given.", "Without a U, the gap in r²SCAN of a compound with moments on an open d shell can be several times too narrow."]}, "run_times": {"this_property": ["Our DFT code, r²SCAN single point, 192 runs (spin-polarised): from 38 s (28 atoms, 120 k-points) to 4.0 min (56 atoms, 60 k-points) on 16 vCPUs, summing to 5.4 h.", "Our DFT code, PBEsol+U single point, 3 runs (28 atoms, spin-polarised): from 12 s (24 k-points) to 35 s (90 k-points) on 16 vCPUs (AMD EPYC), summing to 76 s.", "Our DFT code, PBEsol+U search for the lowest filling of the orbitals (28 atoms, 6 k-points, spin-polarised, light settings): 5.9 min on 4 vCPUs (AMD EPYC).", "Our DFT code, PBEsol+U relaxation (28 atoms, 24 k-points, spin-polarised, 10 steps): 31 s on 16 vCPUs (AMD EPYC).", "Our DFT code, PBEsol+U single point with band energies, 2 runs (28 atoms, 90 k-points, spin-polarised): 64 s (bands at 30 k-points) and 1.9 min (bands at 110 k-points) on 16 vCPUs (AMD EPYC).", "Our DFT code, PBEsol+U DFPT permittivity and Born charges with their ground state (28 atoms, 36 k-points, further k-points of its own for the field's response, spin-polarised): 17 min on 16 vCPUs (AMD EPYC).", "phonopy, phonon spectrum and thermal properties from given force constants (14 atoms): 6 s on 4 vCPUs (AMD EPYC).", "phonopy, phonon density of states from given force constants (14 atoms): 3 s on 4 vCPUs (AMD EPYC).", "Together these used 93 vCPU-hours."]}}